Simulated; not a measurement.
{"series": "Ag clusters on bare RuAl(110)", "what_changes": "the number of atoms", "about": "These values are gathered from the members' own records, and the series may have further members that aren't given here. A pair of members is compared in the methods that have both. The methods disagree on it if two put it in opposite orders, each by more than any stated margin, and it's otherwise too close to tell if one is within that margin. Signs are counted likewise. A percentage is null where the mean size is within the margin. Agreement between methods doesn't show that they're right.", "quantities": [{"quantity": "heaped less flat, for the whole cluster (positive if flat is lower), in eV", "methods_and_checks": ["Slab DFT in our DFT code, on the lowest flat and heaped clusters that a search with learned potentials and DFT found. Each semilocal method relaxed those, and any hybrid's or VASP's values are single points. A positive binding is a gain. One that breaks or much stretches a bond of the slab counts as reacted, and is used only where no other was found, or where most clusters react. A cluster is heaped if an atom sits on top of others, or stands over 1.2 Å above one and clearly further from the slab, so an upright one counts. Any other is called flat, and can be tilted, puckered or even three-dimensional. Either may be a saddle. This method missed our own marks against measurements. In r²SCAN+rVV10, dimers' binding on metals had a median error of 47% (0.09 eV; always guessing the measured median gives 34%), too strong in 6 of 14, with the right sign in 10 of 11 changes over 0.1 eV. Lone atoms' binding, nearly all on metals, had a median error of 26% (0.53 eV; always guessing the measured median gives 15%), too strong in 21 of 26, with the right sign in 48 of 62 changes over 0.1 eV. Whether the flat cluster of six is the lower gave the observed wetting in 50 of 59 pairs, and wrongly said 'wets' in 9 and 'does not wet' in 0, while guessing that metals alone are wetted gets 50. No nitride, silica or passivated face was among these. The search can miss a form's lowest cluster, and the slab, its mesh or a sheet's cell can be too small. A search of twice the effort from another seed, on 25 random pairs whose surface mostly stays intact, ended over 0.1 eV lower for 8 of 129 structures and as much higher for 1 (by at most 1.2 eV, or 11% of that one's binding against free atoms). It found 6 forms that the first hadn't, and missed 3. With a denser mesh (and a metal one layer thicker) or a wider sheet, the binding per atom of 12 clusters of four against free atoms moved by at most 0.09 eV (2%). Heaped less flat moved by at most 0.11 eV (10% of its mean size), but for one case whose new search missed the lowest heap, by 2.0 eV."], "members": [{"member": "2 atoms", "note": "Its own record lists doubts.", "PBEsol": 1.82, "r²SCAN+rVV10": 1.87, "RPBE": 1.3}, {"member": "3 atoms", "note": "Its own record lists doubts.", "PBEsol": 1.18, "r²SCAN+rVV10": 1.25, "RPBE": 0.77}, {"member": "4 atoms", "note": "Its own record lists doubts.", "PBEsol": 0.94, "r²SCAN+rVV10": 1.02, "RPBE": 0.63}, {"member": "5 atoms", "note": "Its own record lists doubts.", "PBEsol": 0.53, "r²SCAN+rVV10": 0.62, "RPBE": 0.37}, {"member": "6 atoms", "note": "Its own record lists doubts.", "PBEsol": 0.49, "r²SCAN+rVV10": 0.55}]}, {"quantity": "binding of the last atom, against a lone adatom, in eV", "methods_and_checks": ["Slab DFT in our DFT code, on the lowest flat and heaped clusters that a search with learned potentials and DFT found. Each semilocal method relaxed those, and any hybrid's or VASP's values are single points. A positive binding is a gain. One that breaks or much stretches a bond of the slab counts as reacted, and is used only where no other was found, or where most clusters react. A cluster is heaped if an atom sits on top of others, or stands over 1.2 Å above one and clearly further from the slab, so an upright one counts. Any other is called flat, and can be tilted, puckered or even three-dimensional. Either may be a saddle. This method missed our own marks against measurements. In r²SCAN+rVV10, dimers' binding on metals had a median error of 47% (0.09 eV; always guessing the measured median gives 34%), too strong in 6 of 14, with the right sign in 10 of 11 changes over 0.1 eV. Lone atoms' binding, nearly all on metals, had a median error of 26% (0.53 eV; always guessing the measured median gives 15%), too strong in 21 of 26, with the right sign in 48 of 62 changes over 0.1 eV. Whether the flat cluster of six is the lower gave the observed wetting in 50 of 59 pairs, and wrongly said 'wets' in 9 and 'does not wet' in 0, while guessing that metals alone are wetted gets 50. No nitride, silica or passivated face was among these. The search can miss a form's lowest cluster, and the slab, its mesh or a sheet's cell can be too small. A search of twice the effort from another seed, on 25 random pairs whose surface mostly stays intact, ended over 0.1 eV lower for 8 of 129 structures and as much higher for 1 (by at most 1.2 eV, or 11% of that one's binding against free atoms). It found 6 forms that the first hadn't, and missed 3. With a denser mesh (and a metal one layer thicker) or a wider sheet, the binding per atom of 12 clusters of four against free atoms moved by at most 0.09 eV (2%). Heaped less flat moved by at most 0.11 eV (10% of its mean size), but for one case whose new search missed the lowest heap, by 2.0 eV."], "members": [{"member": "2 atoms", "note": "Its own record lists doubts.", "PBEsol": 0.26, "RPBE": 0.17}, {"member": "3 atoms", "note": "Its own record lists doubts.", "PBEsol": 0.27, "r²SCAN+rVV10": 0.32, "RPBE": 0.08}, {"member": "4 atoms", "note": "Its own record lists doubts.", "PBEsol": 0.42, "RPBE": 0.2}, {"member": "5 atoms", "note": "Its own record lists doubts.", "PBEsol": 0.42, "r²SCAN+rVV10": 0.46, "RPBE": 0.24}, {"member": "6 atoms", "note": "Its own record lists doubts.", "PBEsol": 0.47, "r²SCAN+rVV10": 0.52, "RPBE": 0.3}]}, {"quantity": "energy per atom over the bulk metal, in eV", "methods_and_checks": ["Slab DFT in our DFT code, on the lowest flat and heaped clusters that a search with learned potentials and DFT found. Each semilocal method relaxed those, and any hybrid's or VASP's values are single points. A positive binding is a gain. One that breaks or much stretches a bond of the slab counts as reacted, and is used only where no other was found, or where most clusters react. A cluster is heaped if an atom sits on top of others, or stands over 1.2 Å above one and clearly further from the slab, so an upright one counts. Any other is called flat, and can be tilted, puckered or even three-dimensional. Either may be a saddle. This method missed our own marks against measurements. In r²SCAN+rVV10, dimers' binding on metals had a median error of 47% (0.09 eV; always guessing the measured median gives 34%), too strong in 6 of 14, with the right sign in 10 of 11 changes over 0.1 eV. Lone atoms' binding, nearly all on metals, had a median error of 26% (0.53 eV; always guessing the measured median gives 15%), too strong in 21 of 26, with the right sign in 48 of 62 changes over 0.1 eV. Whether the flat cluster of six is the lower gave the observed wetting in 50 of 59 pairs, and wrongly said 'wets' in 9 and 'does not wet' in 0, while guessing that metals alone are wetted gets 50. No nitride, silica or passivated face was among these. The search can miss a form's lowest cluster, and the slab, its mesh or a sheet's cell can be too small. A search of twice the effort from another seed, on 25 random pairs whose surface mostly stays intact, ended over 0.1 eV lower for 8 of 129 structures and as much higher for 1 (by at most 1.2 eV, or 11% of that one's binding against free atoms). It found 6 forms that the first hadn't, and missed 3. With a denser mesh (and a metal one layer thicker) or a wider sheet, the binding per atom of 12 clusters of four against free atoms moved by at most 0.09 eV (2%). Heaped less flat moved by at most 0.11 eV (10% of its mean size), but for one case whose new search missed the lowest heap, by 2.0 eV."], "members": [{"member": "2 atoms", "note": "Its own record lists doubts.", "PBEsol": 0.17, "r²SCAN+rVV10": 0.25, "RPBE": -0.07}, {"member": "3 atoms", "note": "Its own record lists doubts.", "PBEsol": 0.12, "r²SCAN+rVV10": 0.19, "RPBE": -0.06}, {"member": "4 atoms", "note": "Its own record lists doubts.", "PBEsol": 0.06, "r²SCAN+rVV10": 0.13, "RPBE": -0.09}, {"member": "5 atoms", "note": "Its own record lists doubts.", "PBEsol": 0.02, "r²SCAN+rVV10": 0.09, "RPBE": -0.12}, {"member": "6 atoms", "note": "Its own record lists doubts.", "PBEsol": -0.01, "r²SCAN+rVV10": 0.05, "RPBE": -0.14}], "agreement": {"margin": 0.04, "all methods": {"on_each_member's_sign": {"agree": 0, "disagree": 5}, "on_each_pair's_order": {"agree": 5, "disagree": 0, "too_close_to_tell": 5}}, "r²SCAN+rVV10 against PBEsol": {"on_each_member's_sign": {"agree": 3, "disagree": 0, "too_close_to_tell": 2}, "on_each_pair's_order": {"agree": 8, "disagree": 0, "too_close_to_tell": 2}, "mean_difference": 0.07, "mean_absolute_difference_as_percent_of_the_mean_size": 92.1, "mean_absolute_difference_in_changes_between_members_as_percent_of_their_mean_size": 8.7}, "RPBE against PBEsol": {"on_each_member's_sign": {"agree": 0, "disagree": 3, "too_close_to_tell": 2}, "on_each_pair's_order": {"agree": 5, "disagree": 0, "too_close_to_tell": 5}, "mean_difference": -0.168, "mean_absolute_difference_as_percent_of_the_mean_size": 221.1, "mean_absolute_difference_in_changes_between_members_as_percent_of_their_mean_size": 56.5}}}]}